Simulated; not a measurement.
{"formula": "Rh5Pt7", "space_group": "C2/m", "property": "plasma frequency and Fermi velocity", "method": {"name": "r²SCAN", "program": "The DFT code and BoltzTraP2 26.3.1", "known_error": "In our tests on 28 metals, its plasma frequencies missed the measured ones by 13% in the median and were mostly too high, most of all in the magnets Fe and FeSn, at 1.7 and 2.6 times the measured."}, "notes": ["The sums over the Fermi surface are at 300 K, without spin–orbit coupling. The plasma frequency is Drude's, unscreened. All electrons are taken to have one mean free path λ, which isn't calculated. Correlations that make electrons heavier are left out.", "These are the figures of the magnetic order that is given, and can change much with that order.", "The remaining notes are on the crystal's structure and ground state.", "The magnetic orders were compared without spin–orbit coupling, which is strong on Rh, and can change which is lowest.", "r²SCAN can give a metal moments that are too large, or that the real one lacks, and can choose the wrong order."], "caution": "Some of these results are doubtful; see the notes after them.", "values": {"plasma_frequency_eV": 6.43, "rms_fermi_velocity_1e5_m_per_s": 3.98, "resistivity_times_mean_free_path_1e-16_ohm_m2": 5.47, "lowest_plasma_frequency_eV": 6.04, "highest_plasma_frequency_eV": 6.63, "resistivity_times_mean_free_path_along_best_axis_1e-16_ohm_m2": 5.23, "resistivity_times_mean_free_path_along_worst_axis_1e-16_ohm_m2": 5.98, "spin_polarisation_of_current_percent": 3}, "structure": {"cell": {"a": 11.68, "b": 3.892, "c": 8.687, "beta": 116.53}, "sites": [["Rh", "2a", 0, 0, 0], ["Rh", "4i", 0.0821, 0, 0.7478], ["Rh", "4i", 0.1677, 0, 0.4999], ["Pt", "2d", 0, 0.5, 0.5], ["Pt", "4i", 0.2515, 0, 0.2522], ["Pt", "4i", 0.3351, 0, 0.0004], ["Pt", "4i", 0.4173, 0, 0.7473]], "relaxed_in": "r²SCAN", "starting_structure": "a guess, made by putting other elements into another crystal's structure, and relaxing or resizing it with learned potentials"}, "ground_state": {"method": "r²SCAN", "program": "dft", "energy_above_hull_meV_per_atom": 3, "magnetic_order": "ferromagnetic"}, "notes_on_the_results": {"notes": ["The plasma frequency is 6.63 eV at 9° from c, 6.62 along b and 6.04 at 9° from the normal to the bc plane, with a root mean square of 6.43.", "The resistivity times λ is 5.23 × 10⁻¹⁶ Ω m² along b, 5.26 at 11° from c and 5.98 at 11° from the normal to the bc plane, with a harmonic mean of 5.47.", "The mean plasma frequency is 4.63 eV for the majority spin and 4.47 eV for the minority spin, which add in squares. In these sums the two spins have 0.91 and 0.56 states per eV and atom, with root-mean-square velocities of 3.64 and 4.46 × 10⁵ m/s. With one relaxation time, the current's spin polarisation is 3%, in favour of the majority spin.", "These figures aren't quite converged: between the two densest k-meshes that were used, the lowest, the middle and the highest plasma frequency differ by 0.24, 0.20 and 0.22 eV, and their root mean square by 3%.", "A check of the slopes at some points suggests that the interpolation makes the plasma frequency about 5% too low."]}, "run_times": {"this_property": ["r²SCAN single point with band energies, 79 runs (12 atoms, 525 k-points, spin-polarised): from 36 s (bands at 359 k-points) to 2.7 min (bands at 358 k-points) on 16 vCPUs, summing to 84 min.", "BoltzTraP2, band interpolation and Boltzmann transport, 4 runs (12 atoms): from 17 s (29 bands, 124 irreducible k-points) to 74 s (30 bands, 2,378 irreducible k-points) on 4 vCPUs (AMD EPYC), summing to 2.3 min.", "BoltzTraP2, band interpolation and Boltzmann transport, 2 runs (12 atoms, 31 bands): 2.9 min (6,860 irreducible k-points) and 20 min (15,062 irreducible k-points) on 32 vCPUs (AMD EPYC).", "Together these used 35 vCPU-hours."]}}